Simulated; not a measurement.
{"formula": "NiRu2Ga3", "space_group": "Cmmm", "property": "Bader charges", "method": {"name": "r²SCAN, with Bader's analysis of the density", "program": "our DFT code", "known_error": "In our tests on over 100 crystals, our DFT code's and VASP's mean charges of an element differed by 0.01 e in the median, and by about 0.3 e at most, in perchlorates, where our DFT code's match a calculation with all the electrons."}, "notes": ["A Bader charge is not an oxidation state: in a salt it's usually smaller, and in an alloy it also counts how the atoms share the space.", "Our own script averages the atoms' charges, and gives any maximum of the density on a bond between two like atoms of a non-metal or metalloid to those atoms.", "Electrons between the atoms, as in an electride, count as an atom's unless the density has a maximum there."], "structure": {"cell": {"a": 4.108, "b": 12.458, "c": 3.056}, "sites": [["Ni", "2a", 0, 0, 0], ["Ru", "4i", 0, 0.3406, 0], ["Ga", "2c", 0.5, 0, 0.5], ["Ga", "4j", 0, 0.1675, 0.5]], "relaxed_in": "r²SCAN", "starting_structure": "a guess, made by putting other elements into another crystal's structure, and relaxing or resizing it with learned potentials"}, "values": {"mean_charges_e": {"Ni": -0.24, "Ru": -0.66, "Ga": 0.52}, "mean_basin_volumes_Å3": {"Ni": 12.3, "Ru": 16.3, "Ga": 11.1}}, "ground_state": {"method": "r²SCAN", "program": "our DFT code", "energy_above_hull_meV_per_atom": 0, "magnetic_order": "none"}, "run_times": {"this_property": ["Our DFT code, r²SCAN single point with Bader charges (6 atoms, 1,056 k-points): 27 s on 4 vCPUs (AMD EPYC)."]}}